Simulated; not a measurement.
{"formula": "Mg5Au2In4", "space_group": "Pbam", "property": "orbital make-up of the electronic states", "method": {"name": "r²SCAN, with Löwdin's projections of the states", "program": "our DFT code", "known_error": "In our tests on 61 crystals, our DFT code and VASP agreed within 0.05 eV on a centre and 1 point on a share nine times in ten, but another choice of orbitals often changes a share by 10 to 60% of itself, and typically moves a centre by 0.1 eV, or by 0.3 for an early metal's d and 0.7 for a metal's p."}, "notes": ["Our DFT code projects the states on free atoms' orbitals, made orthogonal by Löwdin's method, and our own script averages over energy, so counts and shares are approximate.", "A shell's centre is the mean energy of the middle 80% of its filled states, over all its element's atoms, and its marks are the means around their 10% and 90% points. Its count includes its share of the bonds, so a formally empty shell has one too.", "Energies are from the Fermi level, and states are counted down to −12 eV, or −17 for In 5s and In 5p. A shell may have gaps between its marks, so its centre is a mean and needn't be a level. Weight in a distant band can pull a mark far out, and the centre too.", "Densities of states are of both spins, and are converged to about 5%, except beside narrow peaks and in dips. Those at the Fermi level are averaged over about 0.1 eV, so beside a steep edge they take in its tail.", "The rest of the states lies in shells that aren't named, such as most elements' outer s, or in no orbital, as between the atoms. Most metals' empty p shells aren't projected on, so their neighbours' counts and shares take in part of that weight.", "These states are calculated without spin–orbit coupling, which would split Au 5d and In 5p."], "structure": {"cell": {"a": 7.613, "b": 17.37, "c": 3.51}, "sites": [["Mg", "2a", 0, 0, 0], ["Mg", "4g", 0.1294, 0.419, 0], ["Mg", "4g", 0.2519, 0.2208, 0], ["Au", "4h", 0.0372, 0.3044, 0.5], ["In", "4h", 0.0707, 0.8536, 0.5], ["In", "4h", 0.1997, 0.5633, 0.5]], "relaxed_in": "r²SCAN", "starting_structure": "a guess, made by putting other elements into another crystal's structure, and relaxing or resizing it with learned potentials"}, "values": {"filled_shells": {"Au 5d": {"electrons_per_atom": 9.7, "centre_eV": -5.37, "lower_mark_eV": -6.0, "upper_mark_eV": -4.4}, "In 5s": {"electrons_per_atom": 1.5, "centre_eV": -5.53, "lower_mark_eV": -8.4, "upper_mark_eV": -1.5}, "In 5p": {"electrons_per_atom": 2.8, "centre_eV": -3.06, "lower_mark_eV": -6.8, "upper_mark_eV": -0.6}}, "states_at_the_fermi_level_per_eV_per_atom": 0.33, "mean_states_per_eV_per_atom_in_ranges_from_the_fermi_level": {"−1.5 to 0 eV": 0.33, "−0.3 to 0 eV": 0.32, "0 to 0.3 eV": 0.35, "0 to 1.5 eV": 0.34}, "shares_at_the_fermi_level_percent": {"In 5p": 54, "In 5s": 11, "Au 5d": 3, "the rest": 32}, "states_at_the_fermi_level_per_eV_per_atom_of_its_element": {"Au 5d": 0.049, "In 5s": 0.1, "In 5p": 0.48}}, "ground_state": {"method": "r²SCAN", "program": "our DFT code", "energy_above_hull_meV_per_atom": 3, "magnetic_order": "none"}, "notes_on_the_results": {"notes": ["Within 1.5 eV of the Fermi level the density of states, per eV and atom and averaged over about 0.1 eV, is highest (0.38) at +1.20 eV. Within 1.5 eV of the Fermi level it is lowest (0.27) at +0.70 eV."]}, "run_times": {"this_property": ["Our DFT code, r²SCAN single point with density of states (22 atoms, 150 k-points, 684-point k-mesh for the density of states): 49 s on 16 vCPUs (AMD EPYC)."]}}